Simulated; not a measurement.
{"formula": "Ra4SbBr4", "space_group": "C2/m", "property": "Bader charges", "method": {"name": "r²SCAN+rVV10, with Bader's analysis of the density", "program": "our DFT code", "known_error": "In our tests on over 100 crystals, our DFT code's and VASP's mean charges of an element differed by 0.01 e in the median, and by about 0.3 e at most, in perchlorates, where our DFT code's match a calculation with all the electrons."}, "notes": ["Sites are numbered by element in the order of the structure's list, and are given only where an element's atoms differ by 0.05 e or more.", "A Bader charge is not an oxidation state: in a salt it's usually smaller, and in an alloy it also counts how the atoms share the space.", "Our own script averages the atoms' charges, and gives any maximum of the density on a bond between two like atoms of a non-metal or metalloid to those atoms.", "Electrons between the atoms, as in an electride, count as an atom's unless the density has a maximum there.", "The values leave out spin–orbit coupling.", "The remaining notes are on the crystal's structure and ground state.", "Nearly all the compounds of Ra from which the hull is built are copies of like elements' compounds, so a missing competing phase is likelier than usual."], "values": {"mean_charges_e": {"Ra": 1.39, "Sb": -2.01, "Br": -0.88}, "charges_of_unlike_sites_e": {"Ra1": 1.45, "Ra2": 1.32, "Br1": -0.91, "Br2": -0.86}, "mean_basin_volumes_Å3": {"Ra": 36.1, "Sb": 60.2, "Br": 45.5}}, "structure": {"cell": {"a": 15.51, "b": 5.037, "c": 12.561, "beta": 122.14}, "sites": [["Ra", "4i", 0.2145, 0, 0.2983], ["Ra", "4i", 0.4001, 0, 0.0939], ["Sb", "2a", 0, 0, 0], ["Br", "4i", 0.1846, 0, 0.7844], ["Br", "4i", 0.3816, 0, 0.6152]], "relaxed_in": "r²SCAN+rVV10", "starting_structure": "a guess, made by putting other elements into another crystal's structure, with its cell estimated from like compounds, by learned potentials and a fit to DFT's volumes"}, "ground_state": {"method": "r²SCAN+rVV10", "program": "our DFT code", "energy_above_hull_meV_per_atom": 100, "magnetic_order": "none"}, "notes_on_the_results": {"notes": ["The basins leave out 7% of the cell, where the density is under 0.001 electrons per bohr³."]}, "run_times": {"this_property": ["Our DFT code, r²SCAN+rVV10 single point with Bader charges (9 atoms, 240 k-points): 33 s on 16 vCPUs (Intel Xeon)."]}}